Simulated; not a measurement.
{"property": "energy of a planar fault", "host": "W", "host_structure": "bcc", "fault": "coherent twin boundary on (1 1 2)", "condition": "+3% of normal strain", "series": ["The coherent twin boundary on (1 1 2) in bcc W, by normal strain"], "definition": "The energy is the excess over the perfect crystal, for each unit of the fault's area. The crystal is mirrored across the boundary. The strain lies along the normal, with the plane's lattice held, and the crystal free to shear. Every functional's energy is at r²SCAN's constant normal stress, and counts the work done against that, which is most of the strain's effect, so their agreement on it says little.", "method": "r²SCAN, with plane waves and PAW, in a periodic cell of 28 atoms with no vacuum, and two boundaries in its 38 Å. Its structure was searched for in the unstrained neutral crystal. The learned potential PET-MAD relaxed 28 shaken starts, of which 20 covered the two sides' translations, and 4 in cells doubled in the plane. r²SCAN relaxed the ideal structure, the potential's lowest and a shake of the best, with the atoms and the cell's third vector free. No atom was added or removed. The best was then shaken and relaxed again with the normal strain, so a quite different form that this favours would be missed. The plane waves faded out smoothly about a cutoff of 330 eV, with Gaussian smearing of 0.2 eV, and energies are taken to zero width. It was relaxed on 15×9×1 k-points, and its energy is on 30×18×2. The DFT code's search for lower electronic states ran on each final structure, and included magnetic ones. PBEsol, RPBE and LDA repeated it as single points on r²SCAN's structures, at 330, 330 and 330 eV. The structures were scaled by 0.995 for PBEsol, 1.009 for RPBE and 0.989 for LDA, which brings the pure host to that functional's own volume. There is no spin–orbit coupling, and no vibration or temperature. Neighbours are listed out to 3.35 Å, or to 1.22 times the nearest one's distance if that is more.", "known_errors": "Boundaries of this sort haven't been checked against measurements. Cells half as long again moved 14 faults' energies by 1.2 mJ/m² (0.5%) on average, and at most by 9 (2.5%). A search with about three times the starts changed none of 19 boundaries drawn at random. A metal's expansion is an estimate, corrected by the finer mesh's stress and a guessed stiffness, and can differ by 0.05 Å from its relaxed structure's. The effect of strain or of carriers hasn't been checked against measurements.", "fault_energy_mJ_per_m2": {"r2SCAN": 681, "PBEsol": 599, "RPBE": 556, "LDA": 592}, "agreement": "The methods agree on the sign. They span 125, or 21% of their mean size.", "at_the_fault_r2SCAN": {"energy_for_each_cell_of_the_plane_meV": 522.9, "area_of_that_cell_ang2": 12.3, "on_the_coarser_mesh_mJ_per_m2": 670, "expansion_along_the_normal_ang": 0.11, "nearest_inequivalent_atoms": [{"element": "W", "height_ang": -5.38, "neighbours_ang": "2 W at 2.744, 2 W at 2.756, 2 W at 2.762, 1 W at 2.814, 1 W at 2.823, 4 W at 3.188, 2 W at 3.228", "bader_charge_e": 0.0}, {"element": "W", "height_ang": -4.06, "neighbours_ang": "2 W at 2.744, 2 W at 2.756, 2 W at 2.768, 1 W at 2.800, 1 W at 2.816, 2 W at 3.182, 2 W at 3.187, 1 W at 3.212, 1 W at 3.219", "bader_charge_e": 0.02}, {"element": "W", "height_ang": -2.72, "neighbours_ang": "4 W at 2.745, 2 W at 2.768, 1 W at 2.814, 1 W at 2.872, 4 W at 3.183, 1 W at 3.228, 1 W at 3.281", "bader_charge_e": 0.0}, {"element": "W", "height_ang": -1.41, "neighbours_ang": "4 W at 2.745, 1 W at 2.800, 2 W at 2.809, 1 W at 2.830, 2 W at 3.183, 3 W at 3.212", "bader_charge_e": -0.02}, {"element": "W", "height_ang": 0.0, "neighbours_ang": "2 W at 2.744, 4 W at 2.809, 2 W at 2.872, 4 W at 3.212, 2 W at 3.281", "bader_charge_e": 0.02}]}, "perfect_crystal_r2SCAN": {"space_group": "Im-3m (229)", "unstrained_cell_to_which_the_indices_refer": {"a_ang": 3.169, "b_ang": 3.169, "c_ang": 3.169, "alpha": 90.0, "beta": 90.0, "gamma": 90.0}, "bulk_modulus_at_fixed_shape_and_sites_GPa": 319, "stress_xx_yy_zz_GPa_tension_positive": [5.9, 6.0, 14.1], "atoms": [{"element": "W", "neighbours_ang": "2 W at 2.744, 4 W at 2.762, 2 W at 2.820, 4 W at 3.187, 2 W at 3.228", "bader_charge_e": 0.0}]}, "structure_r2SCAN": {"space_group": "Pmma (51)", "cell_ang": [[2.744, 0.0, 0.0], [0.0, 4.482, 0.0], [0.0, 0.0, 37.537]], "atoms_ang": ["W 1.827 -0.002 -0.092", "W 0.915 2.239 1.242", "W 0.006 -0.002 2.574", "W 1.840 2.239 3.909", "W 0.935 -0.002 5.233", "W 0.012 2.239 6.570", "W 1.856 -0.002 7.877", "W 0.926 2.239 9.292", "W 1.856 -0.002 10.707", "W 0.012 2.239 12.015", "W 0.935 -0.002 13.352", "W 1.840 2.239 14.675", "W 0.006 -0.002 16.010", "W 0.915 2.239 17.342", "W 1.827 -0.002 18.676", "W -0.006 2.239 20.011", "W 0.903 -0.002 21.343", "W 1.813 2.239 22.677", "W -0.026 -0.002 24.001", "W 0.897 2.239 25.338", "W 1.797 -0.002 26.646", "W -0.017 2.239 28.061", "W 1.797 -0.002 29.476", "W 0.897 2.239 30.783", "W -0.026 -0.002 32.120", "W 1.813 2.239 33.444", "W 0.903 -0.002 34.779", "W -0.006 2.239 36.111"]}, "run_times": ["r²SCAN relaxation of the perfect crystal, in the DFT code (1 atoms): 11 s on 8 vCPUs (AMD EPYC).", "a search of a boundary's structures on the learned potential PET-MAD (28 atoms): 39 s on 16 vCPUs (Intel Xeon).", "r²SCAN relaxation of a fault, with single points of it and of the perfect crystal, in the DFT code (28 atoms): 978 s on 16 vCPUs (AMD EPYC).", "r²SCAN relaxation of a fault under its strain or carriers, with single points of it and of the perfect crystal, in the DFT code (28 atoms): 680 s on 16 vCPUs (Intel Xeon).", "PBEsol search for the perfect crystal's volume, in the DFT code (1 atoms): 5 s on 8 vCPUs (AMD EPYC).", "PBEsol single points on r²SCAN's structures, in the DFT code (28 atoms): 296 s on 16 vCPUs (Intel Xeon).", "RPBE search for the perfect crystal's volume, in the DFT code (1 atoms): 5 s on 8 vCPUs (AMD EPYC).", "RPBE single points on r²SCAN's structures, in the DFT code (28 atoms): 389 s on 16 vCPUs (AMD EPYC).", "LDA search for the perfect crystal's volume, in the DFT code (1 atoms): 5 s on 8 vCPUs (AMD EPYC).", "LDA single points on r²SCAN's structures, in the DFT code (28 atoms): 159 s on 16 vCPUs (AMD EPYC)."]}